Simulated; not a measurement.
{"formula": "CeEu2Si4", "space_group": "Immm", "property": "orbital make-up of the electronic states", "method": {"name": "r²SCAN, with Löwdin's projections of the states", "program": "our DFT code", "known_error": "In our tests on 61 crystals, our DFT code and VASP agreed within 0.05 eV on a centre and 1 point on a share nine times in ten, but another choice of orbitals often changes a share by 10 to 60% of itself, and typically moves a centre by 0.1 eV, or by 0.3 for an early metal's d and 0.7 for a metal's p."}, "notes": ["Our DFT code projects the states on free atoms' orbitals, made orthogonal by Löwdin's method, and our own script averages over energy, so counts and shares are approximate.", "A shell's centre is the mean energy of the middle 80% of its filled states, over all its element's atoms, and its marks are the means around their 10% and 90% points. Its count includes its share of the bonds, so a formally empty shell has one too.", "Energies are from the Fermi level, and states are counted down to −12 eV, or −17 for Ce 5d, Eu 5d and Si 3p. A shell may have gaps between its marks, so its centre is a mean and needn't be a level. Weight in a distant band can pull a mark far out, and the centre too.", "Densities of states are of both spins, and are converged to about 5%, except beside narrow peaks and in dips. Those at the Fermi level are averaged over about 0.1 eV, so beside a steep edge they take in its tail.", "The rest of the states lies in shells that aren't named, such as most elements' outer s, or in no orbital, as between the atoms. Most metals' empty p shells aren't projected on, so their neighbours' counts and shares take in part of that weight.", "The d shells of Ce and Eu are wide enough to take in part of the neighbours' states, so their weight in the filled states and at the Fermi level can be too high.", "These states are calculated without spin–orbit coupling, which would split Ce 4f and Eu 4f.", "The remaining notes are on the crystal's structure and ground state.", "r²SCAN leaves the 4f electron of trivalent Ce at the Fermi level, which can make an insulator a metal. A partly filled 4f shell has several states in r²SCAN, and a calculation can end in one that is up to 0.1 eV per atom above the lowest. r²SCAN puts Eu's filled 4f levels too high, which narrows the gap of a compound of divalent Eu or closes it, and its volume can be 5% too small.", "r²SCAN can give a metal moments that are too large, or that the real one lacks, and can choose the wrong order."], "values": {"filled_shells": {"Ce 5d": {"electrons_per_atom": 2.3, "centre_eV": -2.42, "lower_mark_eV": -8.1, "upper_mark_eV": -0.4}, "Ce 4f": {"electrons_per_atom": 1.1, "centre_eV": -0.31, "lower_mark_eV": -1.6, "upper_mark_eV": -0.1}, "Eu 5d": {"electrons_per_atom": 1.8, "centre_eV": -2.4, "lower_mark_eV": -7.9, "upper_mark_eV": -0.3}, "Eu 4f": {"electrons_per_atom": 6.8, "centre_eV": -0.42, "lower_mark_eV": -0.6, "upper_mark_eV": -0.3}, "Si 3p": {"electrons_per_atom": 2.8, "centre_eV": -3.36, "lower_mark_eV": -7.6, "upper_mark_eV": -1.2}}, "states_at_the_fermi_level_per_eV_per_atom": 0.71, "mean_states_per_eV_per_atom_in_ranges_from_the_fermi_level": {"−1.5 to 0 eV": 1.77, "−0.3 to 0 eV": 1.79, "0 to 0.3 eV": 0.72, "0 to 1.5 eV": 1.41}, "shares_at_the_fermi_level_percent": {"Ce 4f": 29, "Eu 4f": 27, "Eu 5d": 21, "Si 3p": 13, "Ce 5d": 6, "the rest": 5}, "states_at_the_fermi_level_per_eV_per_atom_of_its_element": {"Ce 5d": 0.27, "Ce 4f": 1.42, "Eu 5d": 0.51, "Eu 4f": 0.67, "Si 3p": 0.16}}, "structure": {"cell": {"a": 3.928, "b": 4.44, "c": 18.189}, "sites": [["Ce", "2a", 0, 0, 0], ["Eu", "4j", 0.5, 0, 0.185], ["Si", "4i", 0, 0, 0.4355], ["Si", "4j", 0.5, 0, 0.3617]], "relaxed_in": "r²SCAN", "starting_structure": "a guess, made by putting other elements into another crystal's structure, and relaxing or resizing it with learned potentials"}, "ground_state": {"method": "r²SCAN", "program": "our DFT code", "energy_above_hull_meV_per_atom": 0, "magnetic_order": "ferrimagnetic"}, "notes_on_the_results": {"notes": ["Within 1.5 eV of the Fermi level the density of states, per eV and atom and averaged over about 0.1 eV, is highest (5.93) at −0.45 eV. It stays above half of that from −0.58 to −0.23 eV. Within 1.5 eV of the Fermi level it is lowest (0.35) at −1.15 eV."]}, "run_times": {"this_property": ["Our DFT code, r²SCAN single point with density of states (7 atoms, 9×9×9 k-mesh, 17×17×17 k-mesh for the density of states, spin-polarised): 2.5 min on 16 vCPUs (AMD EPYC)."]}}